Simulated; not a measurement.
{"material": "Fm-3m NiO(100) on P4₂/mnm TiO₂(100)", "family": "junctions of semiconductors and insulators", "design": {"substrate": "TiO2", "film": "NiO", "fit": 1}, "method": "One abrupt interface between two stoichiometric slabs in vacuum, at 0 K, with the film strained to the substrate. Indices are on the axes of each space group's standard setting. Each crystal was relaxed beforehand in r²SCAN+rVV10 in VASP. The learned potential PET-MAD ranked its faces and endings, and with D3 chose the arrangement, and but for magnetic metals and some other magnets set the film's thinning and inner displacements and each slab's far face, which DFT holds as they are. r²SCAN+rVV10 in our DFT code (PAW, 480 eV, dipole correction) relaxed up to 6 Å on each side of the interface, and the same atoms of each slab alone, for up to three pairs of endings. The values are those of the pair with the highest work of separation less the cost of its two cuts, which is the potential's less what the bare slabs gain in DFT. Band edges are those of the unstrained bulk crystals in HSE06, plus any spin–orbit shift from r²SCAN in VASP, lined up by the atoms' potentials in each slab's middle, and followed to the interface along any field there.", "check_against_measurements": {"summary": "The valence offsets were compared with published measurements on 103 pairs, whatever face was measured, and the conduction offsets on 40, many of them derived from measured gaps. They were 0.91 and 0.93 eV off (root mean square). Half of the valence offsets were within 0.38 eV, but 19 missed by over 1 eV, and the worst by 3.9 eV. Sorted afterwards, those with a face that is said to be made neutral by a partly filled plane, or with a warning of a field, did no better than predicting no change, and those with a gap of over 6 eV were about 1.2 eV off. The work and the dipole are unchecked. About a fifth of the library was added after this comparison: most of its magnets, ordered alloys and semimetals, every crystal of over 24 atoms, and those with Pr, Nd or a noble gas.", "properties": {"valence offset": {"bar": "missed, with a mean error in a change of 0.92 eV, against a bar of 0.35 and 1.76 for predicting no change", "least_change_taken_as_resolved": "0.95 eV"}, "conduction offset": {"bar": "missed, with a mean error in a change of 0.70 eV, against a bar of 0.35 and 1.42 for predicting no change", "least_change_taken_as_resolved": "0.95 eV"}}}, "known_limit": "Our DFT code often warns that a k-mesh, which is shifted off Γ, lacks the crystal's symmetry. For 107 bulk crystals with that warning, the HSE06 gaps were within 0.1 eV of VASP's. Its effect on the slabs is untested.", "warnings": ["HSE06 can miss a magnet's gap by over 1 eV. It makes those of iron(III)'s and chromium(III)'s oxides too wide, and those of manganese(II)'s compounds too narrow.", "Nothing tests how far the two crystals would react in time, or whether this interface could be grown. Other faces, endings or oxygen contents can give very different values."], "caution": "Some of these results are doubtful; see the notes after them.", "substrate": {"formula": "TiO2", "space_group": "P4_2/mnm", "lattice_lengths_A": [4.587, 4.587, 2.957], "face": "(100)", "cells_in_the_ending": 1, "outer_planes_before_relaxing": "O, Ti at 0.9 Å, O at 1.8 Å, O at 2.3 Å", "on_the_relaxed_bare_face": "each element's outermost atom lies at a depth of 0.0 Å for O and 1.0 Å for Ti", "hse06_gap_eV": 3.37, "r2scan_rvv10_gap_without_spin_orbit_coupling_eV": 2.21, "spin_orbit_coupling_included": false, "bare_ionisation_energy_eV": 8.38, "bare_electron_affinity_eV": 5.0}, "film": {"formula": "NiO", "space_group": "Fm-3m", "lattice_lengths_A": [4.149, 4.149, 4.149], "face": "(100)", "cells_in_the_ending": 1, "outer_planes_before_relaxing": "Ni₂O₂, Ni₂O₂ at 2.1 Å", "on_the_relaxed_bare_face": "each element's outermost atom lies at a depth of 0.0 Å for O and 0.0 Å for Ni", "space_group_note": "The group is that without the spins. The cell was relaxed in a magnetic order of lower symmetry.", "note": "The lattice lengths are the unstrained crystal's, and the bare levels the strained film's.", "hse06_gap_eV": 4.63, "r2scan_rvv10_gap_without_spin_orbit_coupling_eV": 2.4, "spin_orbit_coupling_included": false, "bare_ionisation_energy_eV": 6.1, "bare_electron_affinity_eV": 1.48}, "fit": "3 cells of NiO(100) on 4 of TiO₂(100), with [01-1] along [001], in 54.3 Å² and 204 atoms; the film is strained by +4.2% and +0.9% in the plane and −1.1% along its normal", "values": {"valence_offset_eV": 0.75, "conduction_offset_eV": 2.01, "work_of_separation_J_per_m2": 1.13, "shortest_distance_across_A": 1.95, "interface_dipole_eV": -1.52, "alignment": "staggered (type II), with the lower conduction edge in TiO₂ and the higher valence edge in NiO"}, "standard_errors": {}, "definitions": {"valence_offset_eV": "The film's valence edge less the substrate's.", "conduction_offset_eV": "The film's conduction edge less the substrate's.", "work_of_separation_J_per_m2": "The energy to part the interface into two relaxed slabs, with the film still strained.", "shortest_distance_across_A": "The shortest distance between an atom of the substrate and one of the film.", "interface_dipole_eV": "How far joining raises the film's levels against the substrate's, from where a common vacuum level puts them."}, "search": ["the learned potential PET-MAD, with D3's dispersion, relaxed 32 placings, and has a work of separation of 1.24 J/m² for this one", "TiO₂ ends, before relaxing and in one cell of its face, in O, Ti at 0.9 Å, O at 1.8 Å, O at 2.3 Å", "NiO ends, before relaxing and in one cell of its face, in Ni₂O₂, Ni₂O₂ at 2.1 Å", "the potential has no spin, and was given Mg in place of Ni"], "other_endings": [], "bonding": "shortest distance across 1.95 Å (Ni–O, the film's atom first); contacts within 1.17 times their covalent radii and 0.7 Å of both atoms' shortest: Ni–O 7.4 per nm² at 1.95 Å, O–Ti 3.7 per nm² at 2.16–2.17 Å", "magnetism": ["bulk NiO is antiferromagnetic, with 1.6 µB on Ni, which came lowest from 3 collinear starts in VASP's r²SCAN before it was relaxed, by 170 meV for each magnetic atom; longer and non-collinear orders weren't tried, and the real crystal's may differ", "in our DFT code's spheres, which differ from VASP's, its magnetic atoms nearest the interface have 1.5 to 1.6 µB on Ni, against 1.6 µB on Ni at the bare face; inside the slab they have 1.6 µB on Ni", "NiO's cells are counted as magnetic ones, and its slab's moments needn't cancel", "with spins started as in the bulk, the joined cell has 0.0 µB, and its parts 0.0"], "moments_of_the_structures_atoms_bohr_magnetons": [0.0, -0.0, -0.0, -0.0, -0.0, 0.0, -0.0, 0.0, 0.0, -0.0, 0.0, 0.0, -0.0, 0.0, 0.0, 0.0, 0.0, -0.0, 0.0, -0.0, 0.0, 0.0, -0.0, 0.02, -0.0, -0.0, 0.0, -0.0, 0.0, 0.0, -0.0, 0.0, 0.0, -0.0, 0.0, 0.0, 0.0, 0.0, 0.0, -0.0, -0.0, 0.0, -0.0, 0.0, 0.0, 0.01, 0.0, 0.02, 0.0, -0.0, 0.0, 0.0, 0.0, -0.0, 0.0, -0.0, -0.0, -0.0, 0.0, -0.0, -0.0, -0.0, -0.0, -0.0, -0.0, 0.0, -0.0, 0.0, -0.0, -0.0, 0.0, -0.02, 0.0, -0.0, -0.0, -0.0, -0.0, -0.0, 0.0, -0.0, 0.0, 0.0, -0.0, -0.0, -0.0, -0.0, -0.0, 0.0, 0.0, -0.0, 0.0, -0.0, -0.0, -0.01, -0.0, -0.02, 1.58, 0.05, -1.58, -0.05, 1.59, -0.04, -1.59, 0.04, 1.57, 0.0, -1.57, -0.0, 1.58, -0.0, -1.58, 0.0, 1.58, -0.0, -1.58, 0.0, 1.57, 0.0, -1.57, -0.0, 1.57, -0.01, -1.57, 0.01, 1.54, 0.03, -1.54, -0.03, 1.56, -0.06, -1.56, 0.06, 1.58, 0.05, -1.58, -0.05, 1.59, -0.04, -1.59, 0.04, 1.57, 0.0, -1.57, -0.0, 1.58, -0.0, -1.58, 0.0, 1.58, -0.0, -1.58, 0.0, 1.58, -0.0, -1.58, 0.0, 1.57, -0.01, -1.57, 0.01, 1.56, -0.0, -1.56, 0.0, 1.54, -0.06, -1.54, 0.06, 1.58, 0.05, -1.58, -0.05, 1.59, -0.04, -1.59, 0.04, 1.57, 0.0, -1.57, -0.0, 1.58, -0.0, -1.58, 0.0, 1.57, 0.0, -1.57, -0.0, 1.57, 0.0, -1.57, -0.0, 1.58, 0.02, -1.58, -0.02, 1.57, 0.0, -1.57, -0.0, 1.54, -0.03, -1.54, 0.03], "structure": {"cell_A": [[5.915, 0.0, 0.0], [0.0, 9.175, 0.0], [0.0, 0.0, 50.4]], "symbols": "O Ti O O Ti O O Ti O O Ti O O Ti O O Ti O O Ti O O Ti O O Ti O O Ti O O Ti O O Ti O O Ti O O Ti O O Ti O O Ti O O Ti O O Ti O O Ti O O Ti O O Ti O O Ti O O Ti O O Ti O O Ti O O Ti O O Ti O O Ti O O Ti O O Ti O O Ti O O Ti O Ni O Ni O Ni O Ni O Ni O Ni O Ni O Ni O Ni O Ni O Ni O Ni O Ni O Ni O Ni O Ni O Ni O Ni O Ni O Ni O Ni O Ni O Ni O Ni O Ni O Ni O Ni O Ni O Ni O Ni O Ni O Ni O Ni O Ni O Ni O Ni O Ni O Ni O Ni O Ni O Ni O Ni O Ni O Ni O Ni O Ni O Ni O Ni O Ni O Ni O Ni O Ni O Ni O Ni O", "substrate_atoms": 96, "positions_from_the_learned_potential_A": [[5.91, 1.71, 6.88], [1.48, 2.21, 7.86], [0.0, 3.41, 8.64], [1.48, 1.0, 9.22], [5.91, 9.14, 10.1], [1.48, 3.74, 10.99], [0.0, 1.45, 11.51], [1.48, 2.29, 12.41], [0.0, 3.19, 13.31], [1.48, 0.9, 13.81], [0.0, 0.0, 14.71], [1.48, 3.69, 15.6], [0.0, 1.4, 16.1], [1.48, 2.29, 17.0], [0.0, 3.19, 17.9], [1.48, 0.9, 18.4], [0.0, 0.0, 19.29], [1.48, 3.76, 20.2], [0.0, 1.47, 20.67], [1.48, 2.31, 21.52], [5.91, 3.35, 22.41], [1.48, 1.16, 22.98], [0.0, 0.06, 23.81], [1.48, 3.68, 24.73], [5.91, 6.3, 6.88], [1.48, 6.8, 7.86], [0.0, 8.0, 8.64], [1.48, 5.59, 9.22], [5.91, 4.55, 10.1], [1.48, 8.33, 10.99], [0.0, 6.04, 11.51], [1.48, 6.88, 12.41], [0.0, 7.78, 13.31], [1.48, 5.49, 13.81], [0.0, 4.59, 14.71], [1.48, 8.28, 15.6], [0.0, 5.98, 16.1], [1.48, 6.88, 17.0], [0.0, 7.78, 17.9], [1.48, 5.49, 18.4], [0.0, 4.59, 19.29], [1.48, 8.32, 20.27], [5.91, 6.02, 20.82], [1.48, 6.85, 21.68], [5.91, 7.9, 22.59], [1.48, 5.68, 23.22], [0.0, 4.42, 23.86], [1.48, 8.85, 24.87], [2.96, 1.71, 6.88], [4.43, 2.21, 7.86], [2.96, 3.41, 8.64], [4.44, 1.0, 9.22], [2.95, 9.14, 10.1], [4.44, 3.74, 10.99], [2.96, 1.45, 11.51], [4.44, 2.29, 12.41], [2.96, 3.19, 13.31], [4.44, 0.9, 13.81], [2.96, 0.0, 14.71], [4.44, 3.69, 15.6], [2.96, 1.4, 16.1], [4.44, 2.29, 17.0], [2.96, 3.19, 17.9], [4.44, 0.9, 18.4], [2.96, 0.0, 19.29], [4.44, 3.76, 20.2], [2.96, 1.47, 20.67], [4.44, 2.3, 21.51], [2.96, 3.35, 22.41], [4.43, 1.16, 22.98], [2.96, 0.06, 23.81], [4.44, 3.68, 24.73], [2.96, 6.3, 6.88], [4.43, 6.8, 7.86], [2.96, 8.0, 8.64], [4.44, 5.59, 9.22], [2.95, 4.55, 10.1], [4.44, 8.33, 10.99], [2.96, 6.04, 11.51], [4.44, 6.88, 12.41], [2.96, 7.78, 13.31], [4.44, 5.49, 13.81], [2.96, 4.59, 14.71], [4.44, 8.28, 15.6], [2.96, 5.98, 16.1], [4.44, 6.88, 17.0], [2.96, 7.78, 17.9], [4.44, 5.49, 18.4], [2.96, 4.59, 19.29], [4.44, 8.32, 20.27], [2.96, 6.02, 20.82], [4.43, 6.85, 21.68], [2.96, 7.9, 22.59], [4.43, 5.68, 23.22], [2.96, 4.42, 23.86], [4.44, 8.85, 24.87], [1.47, 6.34, 43.5], [2.95, 7.87, 43.52], [4.43, 6.34, 43.5], [5.91, 7.87, 43.52], [2.95, 7.87, 41.43], [4.43, 6.34, 41.41], [5.91, 7.87, 41.43], [1.47, 6.34, 41.41], [4.43, 6.34, 39.35], [5.91, 7.87, 39.34], [1.47, 6.34, 39.35], [2.95, 7.87, 39.33], [5.91, 7.87, 37.27], [1.47, 6.34, 37.27], [2.95, 7.87, 37.27], [4.43, 6.34, 37.27], [1.48, 6.34, 35.22], [2.96, 7.87, 35.22], [4.44, 6.34, 35.22], [0.0, 7.87, 35.22], [2.96, 7.87, 33.17], [4.44, 6.34, 33.17], [0.01, 7.87, 33.17], [1.48, 6.34, 33.17], [4.44, 6.33, 31.08], [0.0, 7.87, 31.13], [1.48, 6.33, 31.08], [2.96, 7.87, 31.13], [0.0, 7.88, 29.03], [1.48, 6.32, 29.07], [2.96, 7.88, 29.03], [4.44, 6.32, 29.07], [1.48, 6.38, 27.0], [2.96, 7.83, 27.05], [4.44, 6.38, 27.0], [0.0, 7.83, 27.05], [1.47, 0.22, 43.5], [2.95, 1.75, 43.52], [4.43, 0.22, 43.5], [5.91, 1.75, 43.52], [2.95, 1.75, 41.43], [4.43, 0.22, 41.41], [5.91, 1.75, 41.43], [1.47, 0.22, 41.41], [4.43, 0.22, 39.35], [5.91, 1.75, 39.34], [1.47, 0.22, 39.35], [2.95, 1.75, 39.33], [5.91, 1.75, 37.27], [1.47, 0.22, 37.27], [2.95, 1.75, 37.27], [4.43, 0.22, 37.27], [1.48, 0.22, 35.22], [2.96, 1.75, 35.22], [4.44, 0.22, 35.22], [0.0, 1.75, 35.22], [2.96, 1.75, 33.17], [4.44, 0.22, 33.17], [0.01, 1.75, 33.17], [1.48, 0.22, 33.17], [4.44, 0.24, 31.07], [0.0, 1.76, 31.12], [1.48, 0.24, 31.07], [2.96, 1.76, 31.12], [0.0, 1.76, 28.95], [1.48, 0.23, 29.05], [2.96, 1.76, 28.95], [4.44, 0.23, 29.05], [1.48, 0.18, 26.91], [2.96, 1.74, 26.9], [4.44, 0.18, 26.91], [0.0, 1.74, 26.9], [1.47, 3.28, 43.5], [2.95, 4.81, 43.52], [4.43, 3.28, 43.5], [5.91, 4.81, 43.52], [2.95, 4.81, 41.43], [4.43, 3.28, 41.41], [5.91, 4.81, 41.43], [1.47, 3.28, 41.41], [4.43, 3.28, 39.35], [5.91, 4.81, 39.34], [1.47, 3.28, 39.35], [2.95, 4.81, 39.33], [5.91, 4.81, 37.27], [1.47, 3.28, 37.27], [2.95, 4.81, 37.27], [4.43, 3.28, 37.27], [1.48, 3.28, 35.22], [2.96, 4.81, 35.22], [4.44, 3.28, 35.22], [0.0, 4.81, 35.22], [2.96, 4.81, 33.17], [4.44, 3.28, 33.17], [0.01, 4.81, 33.17], [1.48, 3.28, 33.17], [4.44, 3.28, 31.05], [0.0, 4.8, 31.12], [1.48, 3.28, 31.05], [2.96, 4.8, 31.12], [0.0, 4.8, 28.97], [1.48, 3.29, 29.0], [2.96, 4.8, 28.97], [4.44, 3.29, 29.0], [1.48, 3.27, 26.8], [2.96, 4.88, 26.9], [4.44, 3.27, 26.8], [0.0, 4.88, 26.9]], "relaxed_positions_A": [[5.91, 1.71, 6.88], [1.48, 2.21, 7.86], [0.0, 3.41, 8.64], [1.48, 1.0, 9.22], [5.91, 9.14, 10.1], [1.48, 3.74, 10.99], [0.0, 1.45, 11.51], [1.48, 2.29, 12.41], [0.0, 3.19, 13.31], [1.48, 0.9, 13.81], [0.0, 0.0, 14.71], [1.48, 3.69, 15.6], [0.0, 1.4, 16.1], [1.48, 2.29, 17.0], [0.0, 3.19, 17.9], [1.48, 0.9, 18.4], [0.0, 0.0, 19.29], [1.48, 3.75, 20.15], [0.0, 1.47, 20.67], [1.48, 2.38, 21.58], [5.92, 3.35, 22.43], [1.48, 1.09, 22.96], [0.0, 0.05, 23.75], [1.48, 3.42, 24.64], [5.91, 6.3, 6.88], [1.48, 6.8, 7.86], [0.0, 8.0, 8.64], [1.48, 5.59, 9.22], [5.91, 4.55, 10.1], [1.48, 8.33, 10.99], [0.0, 6.04, 11.51], [1.48, 6.88, 12.41], [0.0, 7.78, 13.31], [1.48, 5.49, 13.81], [0.0, 4.59, 14.71], [1.48, 8.28, 15.6], [0.0, 5.98, 16.1], [1.48, 6.88, 17.0], [0.0, 7.78, 17.9], [1.48, 5.49, 18.4], [0.0, 4.59, 19.29], [1.48, 8.27, 20.23], [5.92, 5.96, 20.84], [1.48, 6.78, 21.73], [5.92, 7.84, 22.57], [1.48, 5.63, 23.3], [0.0, 4.43, 24.11], [1.48, 8.79, 24.83], [2.96, 1.71, 6.88], [4.43, 2.21, 7.86], [2.96, 3.41, 8.64], [4.44, 1.0, 9.22], [2.95, 9.14, 10.1], [4.44, 3.74, 10.99], [2.96, 1.45, 11.51], [4.44, 2.29, 12.41], [2.96, 3.19, 13.31], [4.44, 0.9, 13.81], [2.96, 0.0, 14.71], [4.44, 3.69, 15.6], [2.96, 1.4, 16.1], [4.44, 2.29, 17.0], [2.96, 3.19, 17.9], [4.44, 0.9, 18.4], [2.96, 0.0, 19.29], [4.44, 3.75, 20.15], [2.96, 1.47, 20.67], [4.44, 2.38, 21.58], [2.96, 3.35, 22.43], [4.44, 1.09, 22.96], [2.96, 0.05, 23.75], [4.44, 3.42, 24.64], [2.96, 6.3, 6.88], [4.43, 6.8, 7.86], [2.96, 8.0, 8.64], [4.44, 5.59, 9.22], [2.95, 4.55, 10.1], [4.44, 8.33, 10.99], [2.96, 6.04, 11.51], [4.44, 6.88, 12.41], [2.96, 7.78, 13.31], [4.44, 5.49, 13.81], [2.96, 4.59, 14.71], [4.44, 8.28, 15.6], [2.96, 5.98, 16.1], [4.44, 6.88, 17.0], [2.96, 7.78, 17.9], [4.44, 5.49, 18.4], [2.96, 4.59, 19.29], [4.44, 8.27, 20.23], [2.96, 5.96, 20.84], [4.44, 6.78, 21.73], [2.96, 7.84, 22.57], [4.44, 5.63, 23.3], [2.96, 4.43, 24.1], [4.44, 8.79, 24.83], [1.45, 6.3, 43.13], [2.93, 7.82, 43.15], [4.4, 6.3, 43.13], [5.88, 7.82, 43.15], [2.93, 7.82, 41.06], [4.4, 6.29, 41.04], [5.88, 7.82, 41.06], [1.45, 6.29, 41.05], [4.41, 6.3, 38.99], [5.89, 7.82, 38.97], [1.45, 6.3, 38.99], [2.93, 7.82, 38.97], [5.89, 7.82, 36.91], [1.45, 6.3, 36.91], [2.93, 7.82, 36.91], [4.41, 6.3, 36.91], [1.46, 6.3, 34.85], [2.93, 7.82, 34.85], [4.41, 6.3, 34.85], [-0.02, 7.82, 34.85], [2.94, 7.82, 32.8], [4.42, 6.3, 32.8], [-0.02, 7.82, 32.8], [1.46, 6.3, 32.8], [4.43, 6.28, 30.76], [-0.01, 7.81, 30.78], [1.47, 6.28, 30.76], [2.95, 7.81, 30.78], [-0.0, 7.81, 28.78], [1.47, 6.21, 28.7], [2.96, 7.81, 28.78], [4.43, 6.21, 28.7], [1.49, 6.37, 26.63], [2.97, 7.77, 26.85], [4.44, 6.37, 26.63], [0.01, 7.77, 26.85], [1.45, 0.18, 43.13], [2.93, 1.71, 43.15], [4.4, 0.18, 43.13], [5.88, 1.71, 43.15], [2.93, 1.71, 41.06], [4.4, 0.18, 41.04], [5.88, 1.71, 41.06], [1.45, 0.18, 41.05], [4.41, 0.18, 38.99], [5.89, 1.71, 38.97], [1.45, 0.18, 38.99], [2.93, 1.71, 38.97], [5.89, 1.71, 36.91], [1.45, 0.18, 36.91], [2.93, 1.71, 36.91], [4.41, 0.18, 36.91], [1.46, 0.18, 34.85], [2.93, 1.71, 34.85], [4.41, 0.18, 34.85], [-0.02, 1.71, 34.85], [2.94, 1.71, 32.8], [4.42, 0.18, 32.8], [-0.02, 1.71, 32.8], [1.46, 0.18, 32.8], [4.43, 0.19, 30.77], [-0.01, 1.73, 30.75], [1.47, 0.19, 30.77], [2.95, 1.73, 30.75], [-0.0, 1.7, 28.7], [1.48, 0.19, 28.76], [2.95, 1.7, 28.7], [4.44, 0.19, 28.76], [1.48, 0.1, 26.72], [2.96, 1.67, 26.71], [4.44, 0.1, 26.72], [0.01, 1.67, 26.71], [1.45, 3.24, 43.13], [2.93, 4.77, 43.15], [4.4, 3.24, 43.13], [5.88, 4.77, 43.15], [2.93, 4.77, 41.06], [4.4, 3.24, 41.04], [5.88, 4.77, 41.06], [1.45, 3.24, 41.05], [4.41, 3.24, 38.99], [5.89, 4.77, 38.97], [1.45, 3.24, 38.99], [2.93, 4.77, 38.97], [5.89, 4.77, 36.91], [1.45, 3.24, 36.91], [2.93, 4.77, 36.91], [4.41, 3.24, 36.91], [1.46, 3.24, 34.85], [2.93, 4.77, 34.85], [4.41, 3.24, 34.85], [-0.02, 4.77, 34.85], [2.94, 4.77, 32.8], [4.42, 3.24, 32.8], [-0.02, 4.77, 32.8], [1.46, 3.24, 32.8], [4.43, 3.24, 30.74], [-0.01, 4.75, 30.74], [1.47, 3.24, 30.74], [2.95, 4.75, 30.74], [0.0, 4.76, 28.66], [1.48, 3.29, 28.62], [2.96, 4.76, 28.66], [4.44, 3.29, 28.62], [1.48, 3.13, 26.57], [2.96, 4.96, 26.21], [4.44, 3.13, 26.57], [0.01, 4.96, 26.2]], "largest_force_eV_per_A": 0.212}, "notes_on_the_results": {"warnings": ["Relaxation hadn't settled in the joined cell (0.21 eV/Å)."]}, "run_times": ["structure search with the learned potential PET-MAD and D3 (204 atoms): 396 s on 16 vCPUs (AMD EPYC).", "r²SCAN+rVV10 potentials and edges of a bulk crystal in our DFT code, 2 runs (4 to 6 atoms): 4 to 7 s each on 16 vCPUs (AMD EPYC).", "HSE06 band edges of a bulk crystal in our DFT code, 2 runs (4 to 6 atoms): 6 to 9 s each on 16 vCPUs (AMD EPYC).", "r²SCAN+rVV10 relaxation of a slab in our DFT code, 5 runs (96 to 204 atoms): 54 to 3,918 s each on 16 vCPUs (AMD EPYC, Intel Xeon).", "r²SCAN+rVV10 single point of a slab in our DFT code, 3 runs (96 to 204 atoms): 26 to 398 s each on 16 vCPUs (AMD EPYC)."]}